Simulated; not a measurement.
{"formula": "Sr2EuI6", "space_group": "C2/m", "property": "orbital make-up of the electronic states", "method": {"name": "r²SCAN+rVV10, with Löwdin's projections of the states", "program": "our DFT code", "known_error": "In our tests on 61 crystals, our DFT code and VASP agreed within 0.05 eV on a centre and 1 point on a share nine times in ten, but another choice of orbitals often changes a share by 10 to 60% of itself, and typically moves a centre by 0.1 eV, or by 0.3 for an early metal's d and 0.7 for a metal's p."}, "notes": ["Our DFT code projects the states on free atoms' orbitals, made orthogonal by Löwdin's method, and our own script averages over energy, so counts and shares are approximate.", "A shell's centre is the mean energy of the middle 80% of its filled states, over all its element's atoms, and its marks are the means around their 10% and 90% points. Its count includes its share of the bonds, so a formally empty shell has one too.", "Energies are from the valence-band top, and states are counted down to −12 eV, or −17 for Eu 5d and I 5p. A shell may have gaps between its marks, so its centre is a mean and needn't be a level. Weight in a distant band can pull a mark far out, and the centre too.", "The shares of the highest filled and the lowest empty state are means over any states that are degenerate with them. Those within 0.3 eV can differ, since a flatter band nearby can outweigh that state.", "The rest of the states lies in shells that aren't named, such as most elements' outer s, or in no orbital, as between the atoms. Most metals' empty p shells aren't projected on, so their neighbours' counts and shares take in part of that weight.", "The empty d shell of Sr is projected on for the shares, and not for the counts.", "The d shells of Sr and Eu are wide enough to take in part of the neighbours' states, so their weight in the filled states can be too high.", "These states are calculated without spin–orbit coupling, which would split Eu 4f and I 5p.", "The remaining notes are on the crystal's structure and ground state.", "r²SCAN can make the volume of a compound of divalent Eu 5% too small.", "r²SCAN puts europium's filled 4f states too high, so the real gap may be much wider than r²SCAN's.", "With spin–orbit coupling a gap in r²SCAN+rVV10 is usually too narrow, so it needn't be nearer the real one than the gap without.", "r²SCAN+rVV10 can choose the wrong magnetic order, or give one to a crystal that really has none."], "caution": "The crystal's structure or ground state is in some doubt; see the notes after the results.", "structure": {"cell": {"a": 19.487, "b": 4.726, "c": 8.846, "beta": 97.41}, "sites": [["Sr", "4i", 0.3337, 0, 0.6685], ["Eu", "2a", 0, 0, 0], ["I", "4i", 0.1675, 0, 0.075], ["I", "4i", 0.1645, 0, 0.5876], ["I", "4i", 0.5028, 0, 0.7483]], "relaxed_in": "r²SCAN+rVV10", "starting_structure": "a guess, made by putting other elements into another crystal's structure, and relaxing or resizing it with learned potentials"}, "values": {"filled_shells": {"Eu 5d": {"electrons_per_atom": 1.3, "centre_eV": null, "lower_mark_eV": null, "upper_mark_eV": -3.3}, "Eu 4f": {"electrons_per_atom": 7.0, "centre_eV": -0.07, "lower_mark_eV": -0.1, "upper_mark_eV": 0.0}, "I 5p": {"electrons_per_atom": 5.6, "centre_eV": -3.71, "lower_mark_eV": -4.5, "upper_mark_eV": -3.1}}, "shares_within_0.3_eV_of_the_valence_band_top_percent": {"Eu 4f": 99, "I 5p": 1}, "shares_within_0.3_eV_of_the_conduction_band_bottom_percent": {"Eu 5d": 52, "Sr 4d": 32, "I 5p": 6, "the rest": 10}, "shares_of_the_highest_filled_state_percent": {"Eu 4f": 97, "I 5p": 2}, "shares_of_the_lowest_empty_state_percent": {"Eu 5d": 55, "Sr 4d": 30, "I 5p": 5, "the rest": 9}, "other_spins_edge_below_the_valence_band_top_eV": 2.53, "other_spins_edge_above_the_conduction_band_bottom_eV": 0.26, "top_and_bottom_have_opposite_spins": false}, "ground_state": {"method": "r²SCAN+rVV10", "program": "our DFT code", "energy_above_hull_meV_per_atom": 14, "magnetic_order": "ferromagnetic", "kind_of_order_is_decided_in_this_method": false}, "notes_on_the_results": {"notes": ["Part of Eu 5d lies far down, among the s bands, which pull its lower mark down to −13.8 eV, and can pull its centre too, which comes out at −5.46 eV, so neither is given as a value.", "The remaining notes are on the crystal's structure and ground state.", "Learned potentials relaxed some other structures of this formula and put them higher, and DFT didn't calculate them, so one may still be lower.", "The magnetic order is undecided, since the lowest states are too close to rank with confidence.", "The gap depends on the order: in r²SCAN+rVV10 and on the same k-points, another state, with opposed spins and no net moment, has a gap that is 0.08 eV wider."]}, "run_times": {"this_property": ["Our DFT code, r²SCAN+rVV10 single point with density of states, 2 runs (9 atoms, 108 k-points, 1,008-point k-mesh for the density of states, spin-polarised): 4.4 min each on 16 vCPUs (Intel Xeon).", "Of these, the runs added for the analysis of the shells (methods run: r²SCAN+rVV10) used 70 vCPU-minutes.", "Of these, the runs added for the analysis of the band edges (methods run: r²SCAN+rVV10) used 70 vCPU-minutes.", "A calculation may also rest on runs that weren't added for it."]}}